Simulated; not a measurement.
{"subject": "Segregation of F to the Σ3 (112)[1-10] symmetric tilt boundary of Rh (fcc)", "series": ["Guests at the Σ3 (112)[1-10] symmetric tilt boundary of Rh (fcc), in which the guest changes", "F at the grain boundaries of Rh (fcc), in which the boundary changes", "F at the Σ3 (112)[1-10] symmetric tilt boundary of fcc metals, in which the host changes"], "method": "Plane-wave PAW r²SCAN, at a cutoff of 570 eV, with no spin–orbit coupling, zero-point energy or entropy. The periodic cell has 128 sites and one guest for every 0.71 nm² of the boundary, 8.5 Å from its images. Its size is fixed, and its second boundary, whose atoms are held, is 12.6 Å away. The learned potential PET-MAD proposed forms at the boundary from 53 starts. r²SCAN relaxed 7 of those forms, mostly the likeliest to be lowest. The perfect crystal, in a cell of 108 sites, was searched likewise. The starts had the guest both on sites and in holes, and an atom that it replaces goes to the perfect crystal. A guest beside a vacancy wasn't tried, and a large one may lie lower there. Relaxations ran to 0.015 eV/Å, looser than the program's default, on 5 k-points with a Gaussian smearing of 0.25 eV. Each energy is a single point on 33 k-points, at a smearing of 0.15 eV, with a search for lower electronic states, extrapolated to no smearing. In those the program solves a few k-points and interpolates to the rest, which isn't its default, and the search's trials take a coarser mesh. The other cells' meshes are about as dense. The other methods are such single points on r²SCAN's lowest structures, scaled to their own volume of Rh: PBEsol (510 eV, lengths × 0.9943) and RPBE (510 eV, lengths × 1.0142). Neighbours are an element's atoms up to 1.25 times as far as its nearest. A segregation energy is a form's energy less that of the guest's lowest form in the perfect crystal, so a negative one means that the boundary binds it. Whether the guest would dissolve or precipitate isn't tested.", "known_errors": "In our tests on 14 cases in metals, twice the area moved the lowest segregation energy by 0.04 eV on average (6% of the mean size, and at most 0.20 eV), and the change in the work of separation by 0.05 eV on average (5% of the mean size, and at most 0.39 eV). Harder searches on other potentials found a form over 0.05 eV lower, in the bulk or at the boundary, in none of 40 random cases, and on the faces in 1 of 40.", "lab_check": "This sort missed its lab check, of segregation energies in metals. Differences between guests' enthalpies in one metal were off by 0.43 eV, or 139% of their measured size. The median of three of our higher-energy boundaries stood for a polycrystal. Ours is the lowest site's energy at 0 K, while a measurement is made hot, and averages over many sites.", "clean_boundary": {"method": "r²SCAN", "crystal": "fcc", "sigma": 3, "disorientation_deg": 60.0, "energy_J_m2": 0.969, "excess_volume_A": 0.21, "work_of_separation_J_m2": 4.25, "roomiest_hole_radius_A": 2.03, "roomiest_hole_radius_in_the_bulk_A": 1.9, "repeat_in_coincidence_cells": 1, "found_by": "A search of 2,551 trials on interatomic potentials, ranked by the learned PET-MAD, varied the grains' slide, the boundary's number of atoms and its repeat, at the crystal's composition. r²SCAN relaxed the lowest candidates, and this is the lowest of those that ended soundly, or the simplest that ties with it."}, "in_the_perfect_crystal": [{"form": "in place of Rh", "r²SCAN": {"site_without_the_guest": {"neighbours": "12 Rh at a mean 2.69 Å", "Voronoi_volume_A3": 13.7}, "guest_off_that_site_A": 0.56, "guest_to_neighbours_A": {"Rh": [2.29, 2.31, 2.31, 2.75, 2.75, 2.76, 2.76, 2.77, 2.77]}, "guest_Voronoi_volume_A3": 13.7, "largest_move_of_the_host_A": 0.06, "guest_Bader_charge_e": -0.68}}, {"form": "interstitial", "r²SCAN": {"nearest_site_of_the_clean_cell_A": 1.64, "guest_to_neighbours_A": {"Rh": [1.99, 1.99, 1.99, 1.99]}, "guest_Voronoi_volume_A3": 11.0, "largest_move_of_the_host_A": 0.34, "guest_Bader_charge_e": -0.65, "above_the_lowest_eV": 1.42}}], "at_the_boundary": [{"form": "in place of Rh, 1.2 Å from the plane (the roomiest site)", "such_places_per_nm2": 11.31, "r²SCAN": {"site_without_the_guest": {"neighbours": "11 Rh at a mean 2.70 Å", "Voronoi_volume_A3": 14.8}, "guest_off_that_site_A": 0.8, "guest_to_neighbours_A": {"Rh": [2.13, 2.16]}, "guest_Voronoi_volume_A3": 15.1, "largest_move_of_the_host_A": 0.05, "guest_Bader_charge_e": -0.67, "segregation_energy_eV": -1.05}}, {"form": "in place of Rh, 0.4 Å from the plane", "such_places_per_nm2": 11.31, "r²SCAN": {"site_without_the_guest": {"neighbours": "10 Rh at a mean 2.65 Å", "Voronoi_volume_A3": 14.6}, "guest_off_that_site_A": 0.8, "guest_to_neighbours_A": {"Rh": [2.19, 2.25, 2.25]}, "guest_Voronoi_volume_A3": 14.7, "largest_move_of_the_host_A": 0.08, "guest_Bader_charge_e": -0.68, "segregation_energy_eV": -0.87}}, {"form": "in place of Rh, 0.6 Å from the plane", "such_places_per_nm2": 11.31, "r²SCAN": {"site_without_the_guest": {"neighbours": "11 Rh at a mean 2.65 Å", "Voronoi_volume_A3": 13.8}, "guest_off_that_site_A": 0.77, "guest_to_neighbours_A": {"Rh": [2.14, 2.14, 2.48, 2.48]}, "guest_Voronoi_volume_A3": 14.0, "largest_move_of_the_host_A": 0.08, "guest_Bader_charge_e": -0.68, "segregation_energy_eV": -0.69}}, {"form": "interstitial, 0.3 Å from the plane", "such_places_per_nm2": 11.31, "r²SCAN": {"nearest_site_of_the_clean_cell_A": 1.69, "guest_to_neighbours_A": {"Rh": [2.01, 2.14, 2.15, 2.34, 2.34]}, "guest_Voronoi_volume_A3": 12.2, "largest_move_of_the_host_A": 0.42, "guest_Bader_charge_e": -0.68, "segregation_energy_eV": -0.65}}, {"form": "in place of Rh, 3.6 Å from the plane", "such_places_per_nm2": 11.31, "r²SCAN": {"site_without_the_guest": {"neighbours": "12 Rh at a mean 2.69 Å", "Voronoi_volume_A3": 13.7}, "guest_off_that_site_A": 0.55, "guest_to_neighbours_A": {"Rh": [2.29, 2.3, 2.3, 2.73, 2.74, 2.78, 2.79, 2.8, 2.8]}, "guest_Voronoi_volume_A3": 13.7, "largest_move_of_the_host_A": 0.07, "guest_Bader_charge_e": -0.69, "segregation_energy_eV": -0.28}}, {"form": "in place of Rh, 2.8 Å from the plane (the tightest site)", "such_places_per_nm2": 11.31, "r²SCAN": {"site_without_the_guest": {"neighbours": "12 Rh at a mean 2.68 Å", "Voronoi_volume_A3": 13.6}, "guest_off_that_site_A": 0.49, "guest_to_neighbours_A": {"Rh": [2.34, 2.35, 2.35, 2.62, 2.63, 2.76, 2.77, 2.79, 2.79]}, "guest_Voronoi_volume_A3": 13.5, "largest_move_of_the_host_A": 0.1, "guest_Bader_charge_e": -0.69, "segregation_energy_eV": -0.06}}], "lowest_form": {"segregation_energy_eV": {"r²SCAN": -1.05, "PBEsol": -1.04, "RPBE": -0.96}, "agreement": "The methods agree on the sign. In r²SCAN, PBEsol and RPBE the boundary binds the guest. They span 0.09 eV, or 9% of the largest."}, "cohesion": {"method": "The cell is parted at the weakest cut that was found for the clean boundary (others may be as weak) by 13 Å of vacuum, with a dipole correction, and relaxed. The change in the work of separation is the guest's energy on the faces less that in its lowest form at the boundary (Rice and Wang's measure), so a positive one strengthens it and a negative one embrittles it. This is ideal brittle parting, with no plasticity, and it matters only as far as the guest gathers there. r²SCAN relaxed 4 of the potential's forms on the faces.", "lab_check": "This sort passed its lab check, of the sign of a guest's effect on cohesion in metals. Most of those measurements are loose, and the size of the change is unchecked.", "with_the_guest_in_its_lowest_form_on_or_just_under_either_face": {"form": "added, 1.6 Å beyond the outermost plane of a face", "r²SCAN": {"guest_to_neighbours_A": {"Rh": [2.08, 2.08]}, "largest_move_of_the_host_A": 0.06, "guest_Bader_charge_e": -0.63, "change_in_work_function_eV": 0.55, "segregation_energy_eV": -4.26}, "change_in_work_of_separation_eV_per_guest": {"r²SCAN": -3.21, "PBEsol": -3.51, "RPBE": -3.23}, "at_this_coverage": {"r²SCAN": {"J_m2": -0.73, "percent_of_the_clean_work": -17.1}}, "agreement": "The methods agree on the sign. In r²SCAN, PBEsol and RPBE it lowers the work of separation of the boundary. They span 0.30 eV, or 9% of the largest."}, "with_the_guest_left_where_that_cut_finds_it": {"form": "1.5 Å beyond the outermost plane of a face, with one Rh site left empty 3.6 Å away", "r²SCAN": {"site_without_the_guest": {"neighbours": "10 Rh at a mean 2.69 Å"}, "guest_off_that_site_A": 3.65, "guest_to_neighbours_A": {"Rh": [2.08, 2.1]}, "largest_move_of_the_host_A": 0.05, "guest_Bader_charge_e": -0.64, "change_in_work_function_eV": 0.48, "segregation_energy_eV": -2.69}, "change_in_work_of_separation_eV_per_guest": {"r²SCAN": -1.64, "PBEsol": -1.71, "RPBE": -1.78}, "at_this_coverage": {"r²SCAN": {"J_m2": -0.37, "percent_of_the_clean_work": -8.7}}, "agreement": "The methods agree on the sign. In r²SCAN, PBEsol and RPBE it lowers the work of this parting, which isn't the easiest. They span 0.14 eV, or 8% of the largest."}}, "structure": {"about": "The lowest form at the boundary, relaxed in r²SCAN, in Å, from the guest outwards. The boundary is normal to z.", "cell": [[5.375, 6.583, 0.0], [-5.375, 6.583, 0.0], [0.0, 0.0, 25.238]], "atoms": "F 0.00 0.00 0.00; Rh 0.00 2.03 0.63; Rh 0.00 -1.29 1.73; Rh 1.35 -2.43 -0.16; Rh -1.35 -2.43 -0.16; Rh 2.69 -0.18 -0.78; Rh -2.70 -0.18 -0.78; Rh -1.36 1.99 -1.65; Rh 1.36 1.99 -1.65; Rh 1.34 0.89 2.55; Rh -1.35 0.89 2.55; Rh -1.34 -0.21 -3.12; Rh 1.34 -0.21 -3.12; Rh 0.00 -2.37 -2.44; Rh 2.68 -1.25 1.72; Rh -2.69 -1.25 1.72; Rh 2.69 2.05 0.65; Rh -2.70 2.05 0.65; Rh 2.67 -2.38 -2.45; Rh -2.68 -2.38 -2.45; Rh 1.34 4.16 -0.15; Rh -1.34 4.16 -0.15; Rh 0.00 1.97 -3.95; Rh 0.00 3.10 3.14; Rh 1.35 -1.31 4.02; Rh -1.35 -1.31 4.02; Rh 0.00 -4.53 0.66; Rh 0.00 -3.47 3.16; Rh 4.03 0.88 2.54; Rh -4.03 0.88 2.54; Rh 0.00 4.19 -2.45; Rh 0.00 0.89 4.84; Rh 1.34 -4.60 -1.63; Rh -1.34 -4.60 -1.63; Rh -4.03 -0.21 -3.14; Rh 4.03 -0.21 -3.14; Rh 2.69 1.98 -3.96; Rh -2.69 1.98 -3.96; Rh 2.68 3.10 3.16; Rh -2.69 3.10 3.16; Rh 0.00 -0.21 -5.46; Rh -1.34 -2.41 -4.76; Rh 1.34 -2.41 -4.76; Rh 2.69 0.89 4.84; Rh -2.69 0.89 4.84; Rh 0.00 5.34 1.73; Rh 4.03 -1.31 4.01; Rh -4.03 -1.31 4.01; Rh 0.00 -4.60 -3.96; Rh 2.69 -0.21 -5.48; Rh -2.69 -0.21 -5.48; Rh 0.00 6.39 -0.77; Rh 1.34 3.08 5.52; Rh -1.34 3.08 5.52; Rh -1.34 4.17 -4.76; Rh 1.35 4.17 -4.76; Rh 0.00 -1.31 6.34; Rh 1.34 -3.50 5.53; Rh -1.34 -3.50 5.53; Rh -1.34 1.98 -6.28; Rh 1.34 1.98 -6.27; Rh 2.69 -1.31 6.34; Rh -2.69 -1.31 6.34; Rh -1.34 0.88 7.15; Rh 1.35 0.88 7.15; Rh 0.00 -5.69 4.83; Rh 0.00 -2.41 -7.09; Rh -1.34 -4.60 -6.28; Rh 1.34 -4.60 -6.28; Rh -1.34 -0.22 -7.78; Rh 1.34 -0.22 -7.78; Rh -2.69 -2.41 -7.09; Rh 2.69 -2.41 -7.09; Rh 0.00 4.17 -7.09; Rh 0.00 5.27 6.34; Rh -4.03 0.88 7.14; Rh 4.03 0.88 7.14; Rh 0.00 6.38 -5.46; Rh 0.00 3.08 7.86; Rh 0.00 -3.50 7.86; Rh -4.03 -0.22 -7.77; Rh 4.03 -0.22 -7.77; Rh 0.00 1.98 -8.61; Rh 2.69 3.08 7.86; Rh -2.69 3.08 7.86; Rh -1.34 -1.31 8.66; Rh 1.34 -1.31 8.66; Rh -2.69 1.98 -8.61; Rh 2.69 1.98 -8.61; Rh 0.00 0.88 9.48; Rh -4.03 -1.31 8.66; Rh 4.03 -1.31 8.66; Rh 0.00 -4.60 -8.61; Rh -1.34 -2.43 -9.45; Rh 1.34 -2.43 -9.45; Rh -2.69 0.88 9.48; Rh 2.69 0.88 9.48; Rh 0.00 -0.21 -10.08; Rh -1.34 4.15 -9.45; Rh 1.34 4.15 -9.45; Rh -2.69 -0.21 -10.08; Rh 2.69 -0.21 -10.08; Rh -1.34 3.07 10.17; Rh 1.34 3.07 10.17; Rh -1.34 -3.52 10.17; Rh 1.34 -3.52 10.17; Rh 0.00 -5.70 9.48; Rh 0.00 -1.31 11.00; Rh -1.34 1.92 -10.89; Rh 1.34 1.92 -10.89; Rh -2.69 -1.31 11.00; Rh 2.69 -1.31 11.00; Rh -1.34 -4.66 -10.89; Rh 1.34 -4.66 -10.89; Rh 0.00 6.38 -10.08; Rh -1.34 0.86 11.84; Rh 1.34 0.86 11.84; Rh -1.34 -1.37 -11.96; Rh 1.34 -1.37 -11.96; Rh 0.00 5.27 11.00; Rh -4.03 0.86 11.84; Rh 4.03 0.86 11.84; Rh -4.03 -1.37 -11.96; Rh 4.03 -1.37 -11.96; Rh 0.00 3.08 12.47; Rh 0.00 -3.50 12.47; Rh -2.69 3.08 12.47; Rh 2.69 3.08 12.47"}, "run_times": ["relaxations with the learned potential PET-MAD, which propose the guest's sites, 3 runs (108 to 128 atoms): 100 to 348 s each on 16 vCPUs (AMD EPYC).", "r²SCAN relaxation, 3 runs (108 to 109 atoms): 225 to 236 s each on 8 vCPUs (AMD EPYC, Intel Xeon).", "r²SCAN single point, with a search for lower electronic states, in the DFT code, 2 runs (108 to 109 atoms): 41 to 44 s each on one H100.", "r²SCAN single point, with a search for lower electronic states, in the DFT code, 4 runs (108 to 129 atoms): 43 to 262 s each on one H200.", "PBEsol stresses of the perfect crystal, for its lattice, in the DFT code (1 atoms): 6 s on 16 vCPUs (AMD EPYC).", "PBEsol single point, with a search for lower electronic states, in the DFT code, 5 runs (108 to 128 atoms): 21 to 40 s each on one H200.", "RPBE stresses of the perfect crystal, for its lattice, in the DFT code (1 atoms): 5 s on 16 vCPUs (AMD EPYC).", "RPBE single point, with a search for lower electronic states, in the DFT code (108 atoms): 32 s on one H100.", "RPBE single point, with a search for lower electronic states, in the DFT code, 4 runs (108 to 128 atoms): 23 to 49 s each on one H200.", "r²SCAN relaxation, 10 runs (128 to 129 atoms): 257 to 613 s each on 16 vCPUs (AMD EPYC, Intel Xeon).", "r²SCAN single point, with a search for lower electronic states, in the DFT code, 7 runs (128 to 129 atoms): 1,328 to 1,626 s each on 16 vCPUs (AMD EPYC, Intel Xeon).", "r²SCAN relaxation, 5 runs (128 to 129 atoms): 19 to 24 s each on one H200.", "PBEsol single point, with a search for lower electronic states, in the DFT code, 2 runs (128 to 129 atoms): 1,154 to 1,366 s each on 16 vCPUs (AMD EPYC).", "RPBE single point, with a search for lower electronic states, in the DFT code, 2 runs (128 to 129 atoms): 1,202 to 1,428 s each on 16 vCPUs (AMD EPYC)."]}